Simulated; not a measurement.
{"material": "Fm-3m VH₂(111) on Fddd Ag₂SeO₄(001)", "family": "metals on semiconductors and insulators", "design": {"substrate": "Ag2SeO4", "film": "VH2", "fit": 1}, "method": "One abrupt interface between two stoichiometric slabs in vacuum, at 0 K, with the film strained to the substrate. Indices are on the axes of each space group's standard setting. Each crystal was relaxed beforehand in r²SCAN+rVV10 in VASP. The learned potential PET-MAD ranked its faces and endings, and with D3 chose the arrangement, and but for magnetic metals and some other magnets set the film's thinning and inner displacements and each slab's far face, which DFT holds as they are. r²SCAN+rVV10 in our DFT code (PAW, 480 eV, dipole correction) relaxed up to 6 Å on each side of the interface, and the same atoms of each slab alone, for up to three pairs of endings. The values are those of the pair with the highest work of separation less the cost of its two cuts, which is the potential's less what the bare slabs gain in DFT. Band edges are those of the unstrained bulk crystals in HSE06, plus any spin–orbit shift from r²SCAN in VASP, lined up by the atoms' potentials in each slab's middle, and followed to the interface along any field there.", "check_against_measurements": {"summary": "The barriers were compared with published measurements on 249 pairs, whatever face was measured and with a pair's two barriers related by its measured gap, and were 0.45 eV off for electrons and 0.53 for holes (root mean square), with the largest misses on wide gaps. Their differences between two substrates under one metal beat predicting none, though for electrons only narrowly without the gaps of over 5 eV, but those between two metals on one substrate didn't: they were 0.44 eV off against 0.38, though 70% of those measured at 0.2 eV or more had the right sign. The works were compared with those of 62 pairs, mostly from liquid drops on ceramics or glass and then raised by 28% (the median by which the solid metals' calculated surface energies exceed their liquids' measured surface tensions), and were 0.76 J/m² too high on average, most of all on nitrides, SiC and diamond, and their differences were worse than predicting none (1.04 against 0.54 J/m²). The dipole is unchecked. Where two metals' barriers were calculated to differ by 0.65 eV or more, the measured difference was typically a third of that, so a ranking of metals is the calculation's, and may not hold in real contacts. The 25 electron barriers that were calculated at 0.6 eV or less, with 1.5 eV or more for holes, were 0.5 eV too low on average. About a fifth of the library was added after this comparison: most of its magnets, ordered alloys and semimetals, every crystal of over 24 atoms, and those with Pr, Nd or a noble gas. Eleven electron barriers with those metals, seven of them Cr's, were then 0.77 eV off, or 0.43 without Cr on BN, which was 2.2 eV too low. Three more were stopped unfinished.", "properties": {"electron barrier": {"bar": "missed, with an error in a change of substrate of 0.63 eV, against a bar of 0.40 and 1.31 for predicting no change", "least_change_taken_as_resolved": "0.65 eV"}, "hole barrier": {"bar": "missed, with an error in a change of substrate of 0.80 eV, against a bar of 0.40 and 1.71 for predicting no change", "least_change_taken_as_resolved": "0.8 eV"}}, "failed": {"a barrier's change between two metals on one substrate": "an error of 0.44 eV, against a bar of 0.40 and 0.38 for predicting no change", "work of separation": "an error in a change of 1.04 J/m², against a bar of 0.45 and 0.54 for predicting no change"}}, "known_limit": "Against measurements of liquid metals on crystals with a gap, this method's works of separation did worse than predicting no change. They are those of ideal, clean faces, and can be many times the measured ones, above all on diamond, SiC and nitrides. Our DFT code often warns that a k-mesh, which is shifted off Γ, lacks the crystal's symmetry. For 107 bulk crystals with that warning, the HSE06 gaps were within 0.1 eV of VASP's. Its effect on the slabs is untested.", "warnings": ["VH₂ is taken to have no magnetic order, and so has no spin here, whether or not r²SCAN would give it a moment.", "Nothing tests how far the two crystals would react in time, or whether this interface could be grown. Other faces, endings or oxygen contents can give very different values."], "caution": "Some of these results are doubtful; see the notes after them.", "substrate": {"formula": "Ag2SeO4", "space_group": "Fddd", "lattice_lengths_A": [5.957, 10.39, 12.924], "face": "(001)", "cells_in_the_ending": 1, "outer_planes_before_relaxing": "O₂, Ag₂Se at 1.0 Å, O₂ at 1.9 Å", "on_the_relaxed_bare_face": "each element's outermost atom lies at a depth of 0.0 Å for O, 0.9 Å for Se and 1.0 Å for Ag", "hse06_gap_eV": 2.03, "r2scan_rvv10_gap_without_spin_orbit_coupling_eV": 0.72, "spin_orbit_coupling_included": true, "bare_ionisation_energy_eV": 7.25, "bare_electron_affinity_eV": 5.22}, "film": {"formula": "VH2", "space_group": "Fm-3m", "lattice_lengths_A": [4.182, 4.182, 4.182], "face": "(111)", "cells_in_the_ending": 1, "outer_planes_before_relaxing": "H, V at 0.6 Å, H at 1.2 Å, H at 2.4 Å", "on_the_relaxed_bare_face": "each element's outermost atom lies at a depth of 0.0 Å for H and 0.8 Å for V", "note": "The lattice lengths are the unstrained crystal's, and the bare levels the strained film's.", "bare_work_function_eV": 4.51}, "fit": "4 cells of VH₂(111) on 1 of Ag₂SeO₄(001), with [1-10] along [100], in 30.9 Å² and 97 atoms; the film is strained by +1.4% and +0.7% in the plane and −0.6% along its normal", "values": {"electron_barrier_eV": 0.15, "hole_barrier_eV": 1.88, "work_of_separation_J_per_m2": 1.19, "shortest_distance_across_A": 2.15, "interface_dipole_eV": -0.86}, "standard_errors": {"electron_barrier_eV": 0.2, "hole_barrier_eV": 0.2, "interface_dipole_eV": 0.2}, "definitions": {"electron_barrier_eV": "The substrate's conduction edge less the Fermi level.", "hole_barrier_eV": "The Fermi level less the substrate's valence edge.", "work_of_separation_J_per_m2": "The energy to part the interface into two relaxed slabs, with the film still strained.", "shortest_distance_across_A": "The shortest distance between an atom of the substrate and one of the film.", "interface_dipole_eV": "How far joining raises the film's levels against the substrate's, from where a common vacuum level puts them.", "standard_errors": "Rough allowances for tied endings, a field in a slab, charge in r²SCAN's bands or a semimetal's gap on the k-mesh. They aren't statistical, and leave out the method's own error."}, "search": ["the learned potential PET-MAD, with D3's dispersion, relaxed 32 placings, and has a work of separation of 1.29 J/m² for this one", "Ag₂SeO₄ ends, before relaxing and in one cell of its face, in O₂, Ag₂Se at 1.0 Å, O₂ at 1.9 Å", "VH₂ ends, before relaxing and in one cell of its face, in H, V at 0.6 Å, H at 1.2 Å, H at 2.4 Å"], "other_endings": [], "bonding": "shortest distance across 2.15 Å (V–O, the film's atom first); contacts within 1.17 times their covalent radii and 0.7 Å of both atoms' shortest: V–O 6.5 per nm² at 2.15 Å, V–Ag 6.5 per nm² at 2.88–2.89 Å", "structure": {"cell_A": [[5.957, 0.0, 0.0], [-2.979, 5.195, 0.0], [0.0, 0.0, 44.8]], "symbols": "O O Ag Ag Se O O O O Ag Ag Se O O O O Ag Ag Se O O O O Ag Ag Se O O O O Ag Ag Se O O O O Ag Ag Se O O O O Ag Ag Se O O H V H H V H H V H H V H H V H H V H H V H H V H H V H H V H H V H H V H H V H H V H H V H H V H", "substrate_atoms": 49, "positions_from_the_learned_potential_A": [[2.04, 4.18, 6.84], [0.94, 1.03, 6.84], [0.07, 3.35, 7.83], [2.9, 1.87, 7.84], [-0.0, 0.01, 7.74], [4.98, 0.99, 8.68], [-2.0, 4.22, 8.68], [2.43, 1.61, 10.17], [0.54, 3.59, 10.17], [-1.54, 4.46, 11.03], [4.52, 0.74, 11.03], [1.49, 2.6, 11.1], [2.43, 3.59, 12.05], [0.55, 1.6, 12.05], [-0.94, 4.2, 13.37], [3.91, 0.99, 13.37], [2.98, 3.3, 14.32], [0.0, 1.89, 14.32], [2.98, 0.0, 14.32], [2.04, 0.99, 15.28], [0.94, 4.2, 15.28], [-0.55, 1.6, 16.6], [3.53, 3.59, 16.6], [1.49, 4.49, 17.55], [1.49, 0.7, 17.55], [-1.49, 2.6, 17.55], [-0.55, 3.59, 18.51], [3.53, 1.6, 18.51], [2.04, 4.2, 19.83], [0.94, 0.99, 19.83], [-0.0, 3.3, 20.78], [2.98, 1.89, 20.78], [0.0, 0.0, 20.78], [5.02, 0.99, 21.74], [-2.04, 4.2, 21.74], [2.43, 1.6, 23.06], [0.55, 3.59, 23.06], [-1.57, 4.49, 23.92], [4.55, 0.7, 23.91], [1.49, 2.6, 24.03], [2.43, 3.54, 25.03], [0.54, 1.65, 25.01], [-1.09, 4.35, 26.16], [4.04, 0.85, 26.14], [3.12, 3.51, 27.45], [-0.16, 1.71, 27.41], [2.97, 0.01, 27.06], [2.19, 1.18, 27.99], [0.8, 4.05, 28.0], [0.77, 0.46, 37.96], [-0.71, 1.32, 37.21], [2.26, 4.79, 36.7], [-0.72, 1.33, 35.47], [2.26, 4.8, 34.88], [0.77, 0.47, 34.3], [2.26, 4.8, 33.07], [0.78, 0.48, 32.5], [-0.72, 1.34, 31.96], [0.77, 0.47, 30.71], [-0.72, 1.34, 30.2], [2.37, 4.85, 29.49], [3.75, 0.46, 37.96], [2.27, 1.32, 37.21], [-0.72, 4.79, 36.7], [2.26, 1.33, 35.47], [-0.72, 4.8, 34.88], [3.75, 0.47, 34.3], [-0.72, 4.8, 33.07], [3.74, 0.47, 32.48], [2.26, 1.34, 31.9], [3.74, 0.47, 30.65], [2.25, 1.32, 30.08], [-0.79, 4.74, 29.6], [-0.71, 3.05, 37.96], [-2.2, 3.92, 37.21], [3.75, 2.19, 36.7], [-2.21, 3.93, 35.47], [3.75, 2.2, 34.88], [-0.72, 3.07, 34.3], [3.75, 2.2, 33.07], [-0.71, 3.07, 32.5], [-2.21, 3.94, 31.97], [-0.71, 3.06, 30.71], [-2.23, 3.92, 30.22], [3.82, 2.26, 29.46], [2.26, 3.05, 37.96], [0.78, 3.92, 37.21], [0.77, 2.19, 36.7], [0.77, 3.93, 35.47], [0.77, 2.2, 34.88], [2.26, 3.07, 34.3], [0.77, 2.2, 33.07], [2.25, 3.06, 32.48], [0.77, 3.93, 31.9], [2.24, 3.04, 30.66], [0.77, 3.95, 30.08], [0.7, 2.17, 29.5]], "relaxed_positions_A": [[2.04, 4.18, 6.84], [0.94, 1.03, 6.84], [0.07, 3.35, 7.83], [2.9, 1.87, 7.84], [-0.0, 0.01, 7.74], [4.98, 0.99, 8.68], [-2.0, 4.22, 8.68], [2.43, 1.61, 10.17], [0.54, 3.59, 10.17], [-1.54, 4.46, 11.03], [4.52, 0.74, 11.03], [1.49, 2.6, 11.1], [2.43, 3.59, 12.05], [0.55, 1.6, 12.05], [-0.94, 4.2, 13.37], [3.91, 0.99, 13.37], [2.98, 3.3, 14.32], [0.0, 1.89, 14.32], [2.98, 0.0, 14.32], [2.04, 0.99, 15.28], [0.94, 4.2, 15.28], [-0.55, 1.6, 16.6], [3.53, 3.59, 16.6], [1.49, 4.49, 17.55], [1.49, 0.7, 17.55], [-1.49, 2.6, 17.55], [-0.55, 3.59, 18.51], [3.53, 1.6, 18.51], [2.04, 4.2, 19.83], [0.94, 0.99, 19.83], [0.0, 3.3, 20.78], [2.98, 1.89, 20.78], [0.0, 0.0, 20.78], [5.02, 0.99, 21.74], [-2.04, 4.2, 21.74], [2.43, 1.6, 23.06], [0.55, 3.59, 23.06], [-1.56, 4.5, 23.93], [4.55, 0.69, 23.92], [1.49, 2.6, 24.03], [2.43, 3.55, 25.0], [0.55, 1.66, 25.01], [-1.07, 4.35, 26.15], [4.05, 0.89, 26.14], [3.16, 3.45, 27.46], [-0.18, 1.79, 27.44], [2.98, 0.02, 27.05], [2.16, 1.18, 27.96], [0.84, 4.08, 27.96], [0.76, 0.45, 37.99], [-0.73, 1.32, 37.24], [2.25, 4.79, 36.73], [-0.73, 1.33, 35.5], [2.25, 4.8, 34.9], [0.76, 0.47, 34.33], [2.25, 4.79, 33.09], [0.77, 0.47, 32.53], [-0.72, 1.33, 31.99], [0.77, 0.46, 30.72], [-0.73, 1.34, 30.24], [2.36, 4.86, 29.5], [3.74, 0.45, 37.99], [2.25, 1.32, 37.24], [-0.73, 4.79, 36.73], [2.25, 1.33, 35.5], [-0.73, 4.8, 34.9], [3.74, 0.47, 34.33], [-0.72, 4.79, 33.09], [3.74, 0.46, 32.49], [2.25, 1.33, 31.92], [3.73, 0.46, 30.65], [2.25, 1.31, 30.11], [-0.79, 4.74, 29.6], [-0.73, 3.05, 37.99], [-2.22, 3.92, 37.24], [3.74, 2.19, 36.73], [-2.22, 3.92, 35.5], [3.74, 2.2, 34.9], [-0.73, 3.07, 34.33], [3.74, 2.19, 33.1], [-0.72, 3.06, 32.53], [-2.21, 3.93, 31.99], [-0.71, 3.07, 30.72], [-2.23, 3.9, 30.25], [3.81, 2.24, 29.45], [2.25, 3.05, 37.99], [0.76, 3.92, 37.24], [0.76, 2.19, 36.73], [0.76, 3.92, 35.5], [0.76, 2.2, 34.9], [2.25, 3.07, 34.33], [0.77, 2.19, 33.09], [2.25, 3.06, 32.5], [0.76, 3.92, 31.91], [2.23, 3.04, 30.66], [0.77, 3.94, 30.11], [0.7, 2.18, 29.51]], "largest_force_eV_per_A": 0.024}, "notes_on_the_results": {"warnings": ["The Fermi level has reached r²SCAN's own conduction band, whose carriers hold it back, so the barriers are less sure. The edges are read just behind the relaxed atoms."]}, "run_times": ["structure search with the learned potential PET-MAD and D3 (97 atoms): 160 s on 16 vCPUs (AMD EPYC).", "r²SCAN+rVV10 potentials and edges of a bulk crystal in our DFT code (14 atoms): 7 s on 16 vCPUs (AMD EPYC).", "HSE06 band edges of a bulk crystal in our DFT code (14 atoms): 20 s on 16 vCPUs (AMD EPYC).", "r²SCAN+rVV10 relaxation of a slab in our DFT code, 3 runs (48 to 97 atoms): 40 to 250 s each on 16 vCPUs (Intel Xeon).", "r²SCAN+rVV10 single point of a slab in our DFT code, 3 runs (48 to 97 atoms): 50 to 357 s each on 16 vCPUs (Intel Xeon)."]}